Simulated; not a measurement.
{"what": "One Ar atom of 50 eV hits Si(111), with one Cl on each top Si atom, along the normal, as an ion from a plasma would", "aimed_at": "point 1 of an evenly scattered sequence", "series": "Other records change one of the energy, the projectile, the angle, the aim and the surface.", "method": "Born–Oppenheimer dynamics on r²SCAN forces from plane-wave PAW DFT in VASP, at a cutoff of 400 eV, with the PAW files Si_GW, H_GW, Cl_h and Ar_GW, one k-point off Γ, Gaussian smearing of 0.08 eV and no dipole correction. Our script moved the atoms by velocity Verlet, with a varying time step. The slab was relaxed in r²SCAN, to forces of 0.02 eV/Å, and starts at rest, with no thermal or zero-point motion. The Ar arrives as a neutral atom with 50 eV far from the surface, and stands for an ion that has been neutralised on its way in. The atoms at the slab's back are on weak springs, with friction and a mass of at least 16 daltons, so that they take up the shock as a deep solid would. Atoms over 4.3 Å to the side of the first contact have a weaker friction, which takes up what would have spread sideways, unless the projectile has touched them or they're off their sites. Spin-polarised states are tried as atoms come loose. They're also tried every 70 steps while a bond is broken. If a trial's state is lower, and the atom or group that gains the moment is loose, that gets the difference back as motion, having been pulled back by too high a state. Otherwise the difference is lost. Whatever comes clear of the slab is taken out of the cell, and its energy is corrected for the rest of its way by calculating it and the slab apart. The run ends 60 fs after the last atom had 1 eV or was on its way out, or at a limit of time or steps. It goes on for up to 510 fs after the hardest collision while a halogen, or a projectile heavier than He, is driven in and most of the energy is potential, since it may then rebound. If a bond has changed, an atom other than H is over 2 Å from its place, or the slab has gained or lost an atom, it's then relaxed with its back held, which is a sudden quench. Any fall to another spin state that VASP made by itself, between trials, counts in the total's error.", "surface": "The slab was cut from the bulk crystal, with 3 bilayers and an H-capped back. The lowest bilayer and its H are held. For this impact it was thickened by 3.1 Å of its crystal. The cell is Si₇₂Cl₉H₉, over 115 Å², and 13.7 Å thick. Here only 27 atoms count as its back, and the rest are free.", "known_errors": "This is one trajectory, and no yield or mean. The first collision changes smoothly with the aim and the energy, but what leaves and what damage stays can change wholly with a shift of a few tenths of an Å, as a real surface's vibrations would bring. The surface is undamaged, where one under a plasma is soon disordered. The electrons stay in their ground state, so an ion's neutralisation energy and any heating of the electrons are left out. Along the part of its path that lies no more than 1 Å outside the slab, Lindhard and Scharff's formula puts the projectile's loss to them at 1.6 eV (3% of its energy), which is only a rough guide for so slow an atom. The usual cells' sizes and frictions were tested with the learned potential NEP89 and a ZBL repulsion, on 780 impacts of Ar at 25 to 75 eV on 13 surfaces, against cells of about 800 to 1,500 atoms, which for the amorphous ones were wider but no deeper. The projectile's fate was the same in 97%, and the energy that it kept differed by a mean 0.4% of the impact's. Where either cell lost an atom off its top, both lost as many in about 70%. The counts of broken bonds differed by 28% of their mean. This sort of impact hasn't been checked against measurements.", "depths": "Depths count down from the host's top, which is the highest atom of its own elements in the slab at rest, outside any loose molecule, and are negative above that. Bonds are judged by distance.", "first_atoms_near_the_line_of_flight_in_r²SCAN": [{"atom": "Cl", "depth_Å": -2.06, "off_the_line_by_Å": 1.72, "bonded_to": "1 Si", "its_shortest_bond_Å": 2.06, "Bader_charge_e": -0.73}, {"atom": "Si", "depth_Å": 0.0, "off_the_line_by_Å": 1.72, "bonded_to": "3 Si and 1 Cl", "its_shortest_bond_Å": 2.06, "Bader_charge_e": 0.73}, {"atom": "Si", "depth_Å": 0.77, "off_the_line_by_Å": 0.59, "bonded_to": "4 Si", "its_shortest_bond_Å": 2.35}, {"atom": "Si", "depth_Å": 3.13, "off_the_line_by_Å": 0.59, "bonded_to": "4 Si", "its_shortest_bond_Å": 2.35}], "outcome_in_r²SCAN": "The Ar is still trapped at the end, and once relaxed lies 0.2 Å beneath the host's top, 3.05 Å from the nearest Si. Nothing leaves within 546 fs. Once relaxed, atoms of the slab that have moved by over 1 Å: 6 Si and 4 Cl (the deepest began 3.1 Å beneath the host's top), of which 1 took a like atom's place. The furthest move is 4.13 Å. Bonds between its remaining atoms that are broken: 10 Si–Si and 1 Si–Cl. New ones: 13 Si–Si and 1 Si–Cl (2.05 to 2.52 Å).", "the_trajectory_in_r²SCAN": {"fs": 546, "steps": 244, "the_projectile's_greatest_depth_Å": 1.01, "its_closest_approaches_Å": {"Cl": 1.92, "Si": 1.41}, "falls_to_a_lower_electronic_state": ["0.16 eV at 73 fs", "0.04 eV at 240 fs", "0.06 eV at 453 fs"], "greatest_kinetic_energy_of_one_of_the_slab's_atoms_eV": {"Si": {"in_the_trajectory": 21.8, "from_a_head-on_collision_of_two_free_atoms": 48.48}, "Cl": {"in_the_trajectory": 4.48, "from_a_head-on_collision_of_two_free_atoms": 49.82}}, "where_the_energy_is_at_the_end_eV": {"the_motion_of_all_that_left": 0.0, "the_motion_of_all_that_stayed": 5.84, "potential_energy": 18.41, "taken_up_by_friction": 25.29, "lost_in_changes_of_electronic_state": 0.25, "lost_by_the_total's_error": 0.22}, "some_steps": {"columns": ["fs", "the projectile's depth, Å", "its kinetic energy, eV", "its nearest atom, Å", "the slab's kinetic energy, eV", "the potential energy, eV"], "rows": [[0.8, -5.33, 50.02, "Cl 3.69", 0.0, -0.02], [5.0, -4.68, 49.96, "Cl 3.13", 0.0, 0.04], [9.2, -4.03, 49.37, "Cl 2.62", 0.0, 0.61], [13.5, -3.39, 46.91, "Cl 2.19", 0.06, 3.0], [17.9, -2.74, 42.13, "Cl 1.94", 0.71, 7.13], [22.5, -2.1, 39.2, "Cl 2.00", 2.81, 7.94], [27.2, -1.46, 38.33, "Si 2.27", 4.94, 6.66], [32.1, -0.83, 31.1, "Si 1.66", 6.22, 12.57], [35.6, -0.47, 15.28, "Si 1.41", 11.63, 23.2], [107.9, 0.2, 0.13, "Cl 3.04", 13.1, 31.96], [233.9, 0.91, 0.59, "Cl 3.00", 9.41, 23.02], [359.9, 0.77, 0.11, "Si 2.98", 7.06, 21.63], [527.9, 0.01, 0.23, "Cl 2.63", 6.52, 17.95]]}}, "the_hardest_collision": {"about": "The step with the greatest force on the projectile, before anything had left. Its potential energy counts from the slab at rest and the projectile far away, and is a single point in each method on r²SCAN's structures. ", "fs": 35.6, "depth_Å": -0.47, "nearest_atom": "Si", "distance_Å": 1.41, "r²SCAN_force_eV_per_Å": 65.1, "the_projectile's_kinetic_energy_eV": 15.28, "potential_energy_eV": {"r²SCAN": 23.2, "r²SCAN+rVV10": 23.0, "PBEsol": 22.1, "RPBE": 23.84}, "the_methods'_spread": "1.74 eV, which is 3% of the impact's energy"}, "afterwards": {"about": "The slab was relaxed in r²SCAN to forces of 0.05 eV/Å, which can leave a few tenths of an eV of strain. The lasting energy is that of this slab over the untouched slab's and the free projectile's. The other methods' are single points on r²SCAN's structures. One k-point couples the damage to its periodic images, so each method's value includes +0.01 eV, by which a shifted 2×2 mesh changes r²SCAN's on the same structures.", "lasting_energy_eV (negative is downhill)": {"r²SCAN": 11.11, "r²SCAN+rVV10": 10.91, "PBEsol": 9.36, "RPBE": 10.54}, "methods_on_its_sign": "they agree", "starting_places_with_no_like_atom_within_1_Å": "5 Si and 4 Cl", "the_projectile's_place": "0.60 1.76 -0.22", "the_furthest_moves_of_over_1_Å": ["Si from 0.59 0.01 -3.13 to 0.58 0.05 -7.25", "Si from 0.59 2.23 0.00 to 1.53 5.00 0.87", "Si from -3.25 -4.42 0.00 to -2.48 -3.96 2.03", "Cl from -3.25 -4.42 2.06 to -2.05 -5.01 3.73", "Si from 0.59 0.02 -0.77 to 0.77 -0.22 -2.78", "Cl from 0.60 2.23 2.06 to 0.36 3.84 2.13", "Cl from -1.33 -1.09 2.06 to -2.45 -2.00 2.61", "Cl from 2.52 -1.09 2.06 to 1.33 -0.84 1.24", "Si from -1.33 -1.09 0.00 to -1.28 -1.95 -1.00", "Si from -1.33 -3.31 -0.77 to -1.48 -4.08 -0.08"]}, "starting_structure": {"about": "36 atoms at and beneath the first contact, relaxed in r²SCAN. All places are in Cartesian Å, with x and y from the aim, and z from the host's top. The line of flight crosses x = y = 0 at z = 4.06.", "cell": [[5.766, 9.986, 0.0], [-11.531, 0.0, 0.0], [0.0, 0.0, 27.7]], "r²SCAN_gap_on_these_k-points_eV": 1.64, "atoms": ["Cl -1.33 -1.09 2.06", "Cl 0.60 2.23 2.06", "Cl 2.52 -1.09 2.06", "Cl -3.25 2.23 2.06", "Cl 0.59 -4.42 2.06", "Cl 4.44 2.23 2.06", "Cl -5.17 -1.09 2.06", "Cl -3.25 -4.42 2.06", "Si -1.33 -1.09 0.00", "Si 0.59 2.23 0.00", "Si 2.52 -1.09 0.00", "Si -3.25 2.23 0.00", "Si 0.59 -4.42 0.00", "Si 4.44 2.23 0.00", "Si -5.17 -1.09 0.00", "Si -3.25 -4.42 0.00", "Si -1.33 5.56 0.00", "Si 0.59 0.02 -0.77", "Si -3.25 0.02 -0.77", "Si -1.33 -3.31 -0.77", "Si -1.33 3.35 -0.77", "Si 2.52 -3.31 -0.77", "Si 2.52 3.35 -0.77", "Si 4.44 0.02 -0.77", "Si 0.59 0.01 -3.13", "Si -3.25 0.01 -3.13", "Si -1.33 -3.31 -3.13", "Si -1.33 3.34 -3.12", "Si 2.52 -3.31 -3.13", "Si 2.52 3.34 -3.13", "Si 4.44 0.01 -3.13", "Si -1.33 1.13 -3.91", "Si 0.59 -2.20 -3.91", "Si 2.52 1.13 -3.91", "Si -3.25 -2.20 -3.91", "Si 0.59 4.46 -3.91"]}, "run_times": ["r²SCAN relaxation in VASP (90 atoms): 237 s on 32 vCPUs (AMD EPYC).", "single points of a free atom or molecule in VASP, in several spin states (r²SCAN) (1 atoms): 32 s on 16 vCPUs (AMD EPYC).", "a leg of a r²SCAN trajectory in VASP, 2 runs (91 atoms): 6,545 to 7,316 s each on 32 vCPUs (AMD EPYC, Intel Xeon).", "single points in VASP (r²SCAN, r²SCAN+rVV10, PBEsol, RPBE), 3 runs (90 to 91 atoms): 127 to 356 s each on 32 vCPUs (AMD EPYC).", "single points of a free atom or molecule in VASP, in several spin states (r²SCAN, r²SCAN+rVV10, PBEsol, RPBE) (1 atoms): 54 s on 16 vCPUs (AMD EPYC).", "r²SCAN relaxation in VASP, after an impact (91 atoms): 2,857 s on 32 vCPUs (Intel Xeon).", "single point in VASP (r²SCAN), 2 runs (90 to 91 atoms): 160 to 292 s each on 32 vCPUs (AMD EPYC, Intel Xeon).", "r²SCAN single point in VASP, with Bader's charges by critic2 (90 atoms): 99 s on 32 vCPUs (AMD EPYC)."]}